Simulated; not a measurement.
{"material": "P4/mmm TaRu(101) on Pnma BaCO₃(100)", "family": "metals on semiconductors and insulators", "design": {"substrate": "BaCO3", "film": "TaRu", "fit": 1}, "method": "One abrupt interface between two stoichiometric slabs in vacuum, at 0 K, with the film strained to the substrate. Each crystal was relaxed beforehand in r²SCAN+rVV10 in VASP. The learned potential PET-MAD ranked its faces and endings, and with D3 chose the arrangement, and but for a ferromagnet set the film's thinning and inner displacements and each slab's far face, which DFT holds as they are. r²SCAN+rVV10 in our DFT code (PAW, 480 eV, dipole correction) relaxed up to 6 Å on each side of the interface, and the same atoms of each slab alone, for up to three pairs of endings. The values are those of the pair with the highest work of separation less what its two cuts cost in the potential. Band edges are those of the unstrained bulk crystals in HSE06, plus any spin–orbit shift from r²SCAN in VASP, lined up by the atoms' potentials in each slab's middle, and followed to the interface along any field there.", "check_against_measurements": {"summary": "The barriers were compared with published measurements on 249 pairs, whatever face was measured and with a pair's two barriers related by its measured gap, and were 0.45 eV off for electrons and 0.53 for holes (root mean square), with the largest misses on wide gaps. Their differences between two substrates under one metal beat predicting none, though for electrons only narrowly without the gaps of over 5 eV, but those between two metals on one substrate didn't: they were 0.44 eV off against 0.38, though 70% of those measured at 0.2 eV or more had the right sign. The works were compared with those of 62 pairs, mostly from liquid drops on ceramics or glass and then raised by 28% (the median by which the solid metals' calculated surface energies exceed their liquids' measured surface tensions), and were 0.76 J/m² too high on average, most of all on nitrides, SiC and diamond, and their differences were worse than predicting none (1.04 against 0.54 J/m²). The dipole is unchecked. Where two metals' barriers were calculated to differ by 0.65 eV or more, the measured difference was typically a third of that, so a ranking of metals is the calculation's, and may not hold in real contacts. The 25 electron barriers that were calculated at 0.6 eV or less, with 1.5 eV or more for holes, were 0.5 eV too low on average. About a fifth of the library was added after this comparison: most of its magnets, ordered alloys and semimetals, every crystal of over 24 atoms, and those with Pr, Nd or a noble gas. Eleven electron barriers with those metals, seven of them Cr's, were then 0.77 eV off, or 0.43 without Cr on BN, which was 2.2 eV too low. Three more were stopped unfinished.", "properties": {"electron barrier": {"bar": "missed, with an error in a change of substrate of 0.63 eV, against a bar of 0.40 and 1.31 for predicting no change", "least_change_taken_as_resolved": "0.65 eV"}, "hole barrier": {"bar": "missed, with an error in a change of substrate of 0.80 eV, against a bar of 0.40 and 1.71 for predicting no change", "least_change_taken_as_resolved": "0.8 eV"}}, "failed": {"a barrier's change between two metals on one substrate": "an error of 0.44 eV, against a bar of 0.40 and 0.38 for predicting no change", "work of separation": "an error in a change of 1.04 J/m², against a bar of 0.45 and 0.54 for predicting no change"}}, "known_limit": "Against measurements of liquid metals on crystals with a gap, this method's works of separation did worse than predicting no change. They are those of ideal, clean faces, and can be many times the measured ones, above all on diamond, SiC and nitrides.", "warnings": ["Nothing tests whether the two crystals would react, or whether this interface could be grown. Other faces, endings or oxygen contents can give very different values."], "substrate": {"formula": "BaCO3", "space_group": "Pnma", "lattice_lengths_A": [6.271, 5.323, 8.919], "face": "(100)", "cells_in_the_ending": 1, "outer_planes_before_relaxing": "CO₃, Ba₂ at 1.0 Å, CO₃ at 2.1 Å", "hse06_gap_eV": 6.26, "spin_orbit_coupling_included": true, "bare_ionisation_energy_eV": 6.85, "bare_electron_affinity_eV": 0.58}, "film": {"formula": "TaRu", "space_group": "P4/mmm", "lattice_lengths_A": [3.042, 3.042, 3.378], "face": "(101)", "cells_in_the_ending": 1, "outer_planes_before_relaxing": "TaRu, TaRu at 2.3 Å", "bare_work_function_eV": 4.66}, "fit": "7 cells of TaRu(101) on 2 of BaCO₃(100), with [1-1-1] along [010], in 94.9 Å² and 204 atoms; the film is strained by +2.1% and −3.9% in the plane and +1.3% along its normal", "values": {"electron_barrier_eV": 2.78, "hole_barrier_eV": 3.48, "work_of_separation_J_per_m2": 1.31, "shortest_distance_across_A": 2.0, "interface_dipole_eV": 1.3}, "standard_errors": {}, "definitions": {"electron_barrier_eV": "The substrate's conduction edge less the Fermi level.", "hole_barrier_eV": "The Fermi level less the substrate's valence edge.", "work_of_separation_J_per_m2": "The energy to part the interface into two relaxed slabs, with the film still strained.", "shortest_distance_across_A": "The shortest distance between an atom of the substrate and one of the film.", "interface_dipole_eV": "How far joining raises the film's levels against the substrate's, from where a common vacuum level puts them."}, "search": ["the learned potential PET-MAD, with D3's dispersion, relaxed 32 placings, and has a work of separation of 1.44 J/m² for this one", "BaCO₃ ends, before relaxing and in one cell of its face, in CO₃, Ba₂ at 1.0 Å, CO₃ at 2.1 Å", "TaRu ends, before relaxing and in one cell of its face, in TaRu, TaRu at 2.3 Å"], "other_endings": [], "bonding": "shortest distance across 2.00 Å (Ta–O, the film's atom first); contacts within 1.17 times their covalent radii and 0.7 Å of both atoms' shortest: Ta–O 4.2 per nm² at 2.00–2.06 Å, Ru–O 1.1 per nm² at 2.16 Å, Ta–C 4.2 per nm² at 2.29–2.64 Å, Ru–C 1.1 per nm² at 2.45 Å, Ru–Ba 4.2 per nm² at 3.40–3.62 Å, Ta–Ba 1.1 per nm² at 4.00 Å", "structure": {"cell_A": [[5.323, 0.0, 0.0], [0.0, 17.837, 0.0], [0.0, 0.0, 44.8]], "symbols": "O O C O Ba Ba O C O O O O C O Ba Ba O C O O C O O O Ba Ba O C O O O O C O Ba Ba O C O O O O C O Ba Ba O C O O C O O O Ba Ba O C O O O O C O Ba Ba O C O O O O C O Ba Ba O C O O C O O O Ba Ba O C O O O O C O Ba Ba O C O O O O C O Ba Ba O C O O C O O O Ba Ba O C O O Ta Ru Ta Ru Ta Ru Ta Ru Ta Ru Ta Ru Ta Ru Ta Ru Ta Ru Ta Ru Ta Ru Ta Ru Ta Ru Ta Ru Ta Ru Ta Ru Ta Ru Ta Ru Ta Ru Ta Ru Ta Ru Ta Ru Ta Ru Ta Ru Ta Ru Ta Ru Ta Ru Ta Ru Ta Ru Ta Ru Ta Ru Ta Ru Ta Ru Ta Ru Ta Ru Ta Ru Ta Ru Ta Ru Ta Ru Ta Ru Ta Ru Ta Ru", "substrate_atoms": 120, "positions_from_the_learned_potential_A": [[0.22, 1.58, 6.78], [2.45, 1.58, 6.81], [1.33, 2.24, 6.76], [1.34, 3.52, 6.78], [1.33, 8.27, 7.73], [3.99, 3.58, 7.63], [3.99, 8.02, 8.62], [3.99, 6.72, 8.63], [5.11, 6.09, 8.61], [2.87, 6.09, 8.6], [0.22, 2.82, 9.82], [2.45, 2.82, 9.82], [1.33, 2.18, 9.82], [1.33, 0.89, 9.86], [1.33, 5.2, 10.74], [3.99, 0.74, 10.84], [3.99, 5.34, 11.79], [3.99, 6.64, 11.84], [5.11, 7.28, 11.84], [2.87, 7.28, 11.84], [1.33, 2.28, 12.9], [0.21, 1.63, 12.9], [2.45, 1.63, 12.9], [1.33, 3.58, 12.95], [1.33, 8.17, 13.91], [3.99, 3.71, 13.97], [3.99, 8.04, 14.93], [3.99, 6.74, 14.98], [5.11, 6.09, 14.98], [2.87, 6.09, 14.98], [0.21, 2.82, 16.04], [2.45, 2.82, 16.04], [1.33, 2.18, 16.04], [1.33, 0.88, 16.09], [1.33, 5.21, 17.05], [3.99, 0.75, 17.1], [3.99, 5.34, 18.07], [3.99, 6.64, 18.11], [5.11, 7.28, 18.12], [2.87, 7.28, 18.12], [0.21, 1.63, 19.17], [2.45, 1.63, 19.17], [1.33, 2.28, 19.17], [1.33, 3.57, 19.26], [1.36, 8.15, 20.16], [4.02, 3.7, 20.27], [4.05, 8.02, 21.22], [4.06, 6.73, 21.33], [5.18, 6.09, 21.41], [2.95, 6.08, 21.29], [1.33, 2.13, 22.52], [0.23, 2.79, 22.5], [2.47, 2.75, 22.5], [1.31, 0.84, 22.61], [1.53, 5.22, 23.4], [3.98, 0.61, 23.5], [4.3, 5.65, 24.45], [4.18, 7.02, 24.62], [0.08, 7.67, 24.38], [3.1, 7.54, 24.14], [0.22, 10.5, 6.78], [2.45, 10.5, 6.81], [1.33, 11.16, 6.76], [1.34, 12.44, 6.78], [1.33, 17.19, 7.73], [3.99, 12.5, 7.63], [3.99, 16.94, 8.62], [3.99, 15.64, 8.63], [5.11, 15.01, 8.61], [2.87, 15.01, 8.6], [0.22, 11.74, 9.82], [2.45, 11.74, 9.82], [1.33, 11.1, 9.82], [1.33, 9.81, 9.86], [1.33, 14.12, 10.74], [3.99, 9.66, 10.84], [3.99, 14.26, 11.79], [3.99, 15.55, 11.84], [5.11, 16.2, 11.84], [2.87, 16.2, 11.84], [1.33, 11.2, 12.9], [0.21, 10.55, 12.9], [2.45, 10.55, 12.9], [1.33, 12.49, 12.95], [1.33, 17.09, 13.91], [3.99, 12.63, 13.97], [3.99, 16.95, 14.93], [3.99, 15.66, 14.98], [5.11, 15.01, 14.98], [2.87, 15.01, 14.98], [0.21, 11.74, 16.04], [2.45, 11.74, 16.04], [1.33, 11.1, 16.04], [1.33, 9.8, 16.09], [1.33, 14.13, 17.05], [3.99, 9.67, 17.1], [3.99, 14.26, 18.07], [3.99, 15.55, 18.11], [5.11, 16.2, 18.12], [2.87, 16.2, 18.12], [0.21, 10.55, 19.17], [2.45, 10.55, 19.17], [1.33, 11.2, 19.17], [1.33, 12.49, 19.22], [1.3, 17.12, 20.17], [3.97, 12.64, 20.11], [3.91, 16.95, 21.28], [3.9, 15.66, 21.25], [5.02, 15.02, 21.22], [2.8, 15.01, 21.2], [1.35, 11.08, 22.23], [0.22, 11.7, 22.15], [2.44, 11.76, 22.23], [1.37, 9.81, 22.36], [1.16, 13.99, 23.16], [4.01, 9.82, 23.27], [3.65, 13.8, 24.36], [3.63, 15.19, 24.67], [4.9, 15.74, 24.5], [2.65, 15.89, 24.2], [1.12, 11.38, 38.04], [0.0, 13.91, 37.81], [4.54, 12.66, 35.72], [1.89, 12.6, 35.81], [0.71, 11.59, 33.43], [4.89, 14.14, 33.43], [3.62, 13.06, 31.21], [0.96, 13.12, 31.0], [0.13, 11.87, 28.8], [4.36, 14.39, 28.82], [3.66, 13.15, 26.26], [0.98, 13.12, 26.77], [2.65, 13.93, 38.04], [1.52, 16.45, 37.81], [0.73, 15.21, 35.72], [3.41, 15.14, 35.81], [2.23, 14.14, 33.43], [1.09, 16.69, 33.43], [5.16, 15.59, 31.21], [2.5, 15.66, 31.03], [1.74, 14.39, 28.79], [0.6, 16.92, 28.91], [5.2, 15.71, 26.48], [2.49, 15.71, 26.71], [4.17, 16.47, 38.04], [3.04, 1.16, 37.81], [2.26, 17.76, 35.72], [4.93, 17.69, 35.81], [3.75, 16.69, 33.43], [2.61, 1.4, 33.43], [1.37, 0.31, 31.24], [4.02, 0.37, 31.05], [3.26, 16.92, 28.85], [2.07, 1.64, 28.94], [1.32, 0.44, 26.67], [3.98, 0.41, 26.84], [1.88, 3.73, 38.04], [0.76, 6.26, 37.81], [5.3, 5.02, 35.72], [2.65, 4.95, 35.81], [1.47, 3.95, 33.43], [0.33, 6.49, 33.43], [4.39, 5.45, 31.21], [1.72, 5.5, 31.03], [0.89, 4.22, 28.87], [5.08, 6.77, 28.82], [4.36, 5.37, 26.43], [1.69, 5.44, 26.84], [0.36, 1.18, 38.04], [4.56, 3.71, 37.81], [3.78, 2.47, 35.72], [1.13, 2.4, 35.81], [5.27, 1.4, 33.43], [4.13, 3.94, 33.43], [2.89, 2.89, 31.24], [0.22, 2.93, 31.08], [4.74, 1.66, 28.89], [3.58, 4.19, 28.93], [2.83, 2.93, 26.68], [0.18, 2.91, 26.77], [3.41, 6.28, 38.04], [2.28, 8.81, 37.81], [1.5, 7.57, 35.72], [4.17, 7.5, 35.81], [2.99, 6.49, 33.43], [1.85, 9.04, 33.43], [0.57, 7.98, 31.2], [3.24, 8.04, 31.01], [2.44, 6.77, 28.81], [1.32, 9.29, 28.83], [0.51, 7.96, 26.33], [3.13, 8.01, 26.67], [4.93, 8.83, 38.04], [3.8, 11.36, 37.81], [3.02, 10.12, 35.72], [0.37, 10.05, 35.81], [4.51, 9.04, 33.43], [3.37, 11.59, 33.43], [2.1, 10.52, 31.19], [4.77, 10.57, 31.0], [4.0, 9.27, 28.76], [2.82, 11.83, 28.86], [2.05, 10.62, 26.65], [4.71, 10.59, 26.71]], "relaxed_positions_A": [[0.22, 1.58, 6.78], [2.45, 1.58, 6.81], [1.33, 2.24, 6.76], [1.34, 3.52, 6.78], [1.33, 8.27, 7.73], [3.99, 3.58, 7.63], [3.99, 8.02, 8.62], [3.99, 6.72, 8.63], [5.11, 6.09, 8.61], [2.87, 6.09, 8.6], [0.22, 2.82, 9.82], [2.45, 2.82, 9.82], [1.33, 2.18, 9.82], [1.33, 0.89, 9.86], [1.33, 5.2, 10.74], [3.99, 0.74, 10.84], [3.99, 5.34, 11.79], [3.99, 6.64, 11.84], [5.11, 7.28, 11.84], [2.87, 7.28, 11.84], [1.33, 2.28, 12.9], [0.21, 1.63, 12.9], [2.45, 1.63, 12.9], [1.33, 3.58, 12.95], [1.33, 8.17, 13.91], [3.99, 3.71, 13.97], [3.99, 8.04, 14.93], [3.99, 6.74, 14.98], [5.11, 6.09, 14.98], [2.87, 6.09, 14.98], [0.21, 2.82, 16.04], [2.45, 2.82, 16.04], [1.33, 2.18, 16.04], [1.33, 0.88, 16.09], [1.33, 5.21, 17.05], [3.99, 0.75, 17.1], [3.99, 5.34, 18.07], [3.99, 6.64, 18.11], [5.11, 7.28, 18.12], [2.87, 7.28, 18.12], [0.21, 1.63, 19.17], [2.45, 1.63, 19.17], [1.33, 2.28, 19.17], [1.33, 3.57, 19.24], [1.37, 8.15, 20.19], [4.02, 3.7, 20.31], [4.07, 8.03, 21.23], [4.08, 6.75, 21.31], [5.2, 6.1, 21.34], [2.97, 6.1, 21.29], [1.36, 2.18, 22.45], [0.26, 2.84, 22.41], [2.5, 2.8, 22.5], [1.33, 0.89, 22.49], [1.58, 5.32, 23.44], [3.99, 0.6, 23.41], [4.37, 5.65, 24.41], [4.36, 6.98, 24.78], [0.15, 7.72, 24.38], [3.17, 7.59, 24.53], [0.22, 10.5, 6.78], [2.45, 10.5, 6.81], [1.33, 11.16, 6.76], [1.34, 12.44, 6.78], [1.33, 17.19, 7.73], [3.99, 12.5, 7.63], [3.99, 16.94, 8.62], [3.99, 15.64, 8.63], [5.11, 15.01, 8.61], [2.87, 15.01, 8.6], [0.22, 11.74, 9.82], [2.45, 11.74, 9.82], [1.33, 11.1, 9.82], [1.33, 9.81, 9.86], [1.33, 14.12, 10.74], [3.99, 9.66, 10.84], [3.99, 14.26, 11.79], [3.99, 15.55, 11.84], [5.11, 16.2, 11.84], [2.87, 16.2, 11.84], [1.33, 11.2, 12.9], [0.21, 10.55, 12.9], [2.45, 10.55, 12.9], [1.33, 12.49, 12.95], [1.33, 17.09, 13.91], [3.99, 12.63, 13.97], [3.99, 16.95, 14.93], [3.99, 15.66, 14.98], [5.11, 15.01, 14.98], [2.87, 15.01, 14.98], [0.21, 11.74, 16.04], [2.45, 11.74, 16.04], [1.33, 11.1, 16.04], [1.33, 9.8, 16.09], [1.33, 14.13, 17.05], [3.99, 9.67, 17.1], [3.99, 14.26, 18.07], [3.99, 15.55, 18.11], [5.11, 16.2, 18.12], [2.87, 16.2, 18.12], [0.21, 10.55, 19.17], [2.45, 10.55, 19.17], [1.33, 11.2, 19.17], [1.33, 12.49, 19.21], [1.29, 17.1, 20.21], [3.97, 12.64, 20.17], [3.91, 16.94, 21.18], [3.9, 15.64, 21.21], [5.03, 15.01, 21.24], [2.8, 14.99, 21.14], [1.36, 11.08, 22.23], [0.22, 11.69, 22.14], [2.45, 11.76, 22.24], [1.38, 9.8, 22.35], [1.13, 14.0, 23.25], [4.03, 9.79, 23.3], [3.6, 13.9, 24.38], [3.58, 15.3, 24.63], [4.88, 15.81, 24.49], [2.68, 15.99, 23.99], [0.96, 11.48, 38.02], [-0.16, 14.01, 37.79], [4.37, 12.77, 35.7], [1.72, 12.7, 35.79], [0.54, 11.7, 33.41], [4.73, 14.24, 33.41], [3.62, 13.12, 31.18], [0.95, 13.17, 31.02], [0.12, 11.93, 28.82], [4.38, 14.44, 28.86], [3.61, 13.25, 26.3], [0.94, 13.2, 26.77], [2.48, 14.03, 38.02], [1.36, 16.56, 37.79], [0.57, 15.32, 35.7], [3.24, 15.25, 35.79], [2.07, 14.24, 33.41], [0.93, 16.79, 33.41], [5.17, 15.65, 31.19], [2.5, 15.71, 31.05], [1.74, 14.44, 28.81], [0.62, 16.99, 28.91], [5.19, 15.8, 26.47], [2.47, 15.8, 26.75], [4.0, 16.58, 38.02], [2.88, 1.27, 37.79], [2.09, 17.87, 35.7], [4.77, 17.8, 35.79], [3.59, 16.79, 33.41], [2.45, 1.5, 33.41], [1.39, 0.38, 31.21], [4.04, 0.42, 31.08], [3.29, 16.97, 28.87], [2.12, 1.69, 28.93], [1.36, 0.46, 26.65], [4.04, 0.47, 26.84], [1.72, 3.84, 38.02], [0.6, 6.37, 37.79], [5.13, 5.13, 35.7], [2.48, 5.06, 35.79], [1.31, 4.05, 33.41], [0.17, 6.6, 33.41], [4.4, 5.54, 31.19], [1.73, 5.57, 31.04], [0.97, 4.28, 28.89], [5.13, 6.8, 28.86], [4.42, 5.42, 26.46], [1.74, 5.45, 26.83], [0.2, 1.29, 38.02], [4.4, 3.82, 37.79], [3.61, 2.58, 35.7], [0.96, 2.51, 35.79], [5.11, 1.5, 33.41], [3.97, 4.05, 33.41], [2.91, 2.97, 31.21], [0.23, 2.99, 31.09], [4.8, 1.71, 28.91], [3.64, 4.23, 28.92], [2.88, 2.96, 26.67], [0.22, 2.96, 26.81], [3.24, 6.39, 38.02], [2.12, 8.92, 37.79], [1.33, 7.68, 35.7], [4.01, 7.61, 35.79], [2.83, 6.6, 33.41], [1.69, 9.15, 33.41], [0.58, 8.06, 31.16], [3.22, 8.11, 31.0], [2.5, 6.83, 28.77], [1.3, 9.35, 28.83], [0.39, 8.04, 26.37], [2.82, 8.25, 26.56], [4.76, 8.94, 38.02], [3.64, 11.46, 37.79], [2.85, 10.22, 35.7], [0.2, 10.16, 35.79], [4.35, 9.15, 33.41], [3.21, 11.7, 33.41], [2.09, 10.59, 31.15], [4.74, 10.63, 31.0], [3.98, 9.33, 28.75], [2.81, 11.91, 28.85], [1.98, 10.71, 26.6], [4.66, 10.68, 26.72]], "largest_force_eV_per_A": 0.175}, "run_times": ["structure search with the learned potential PET-MAD and D3 (204 atoms): 986 s on 16 vCPUs (AMD EPYC).", "r²SCAN+rVV10 potentials and edges of a bulk crystal in our DFT code (20 atoms): 6 s on 16 vCPUs (AMD EPYC).", "HSE06 band edges of a bulk crystal in our DFT code (20 atoms): 8 s on 16 vCPUs (AMD EPYC).", "r²SCAN+rVV10 relaxation of a slab in our DFT code, 4 runs (84 to 204 atoms): 119 to 2,995 s each on 16 vCPUs (AMD EPYC).", "r²SCAN+rVV10 single point of a slab in our DFT code (204 atoms): 267 s on 60 vCPUs (AMD EPYC).", "r²SCAN+rVV10 single point of a slab in our DFT code, 2 runs (84 to 120 atoms): 61 to 149 s each on 16 vCPUs (AMD EPYC)."]}